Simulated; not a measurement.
{"formula": "Cs2KCmF6", "space_group": "P-1", "property": "magnetic ordering temperature, exchange couplings and magnons", "method": {"name": "r²SCAN fit to collinear orders' energies, with a classical Monte Carlo", "program": "The DFT code and UppASD 6.0.2", "known_error": "Our tests had too few crystals with such spins to give its error."}, "notes": ["These values belong to the calculated collinear order, which may well not be the real one, and another order would have others.", "The couplings are from the energies of collinear orders, with the relaxed crystal held. 18 runs were made, in cells of up to 40 atoms. The k-meshes have 12 to 24 points.", "The remaining notes are on the crystal's structure and ground state.", "Nearly all the compounds of Cm from which the hull is built are copies of like elements' compounds, so a missing competing phase is likelier than usual.", "The gap of a halide in r²SCAN is typically 25 to 35% too narrow, by our tests.", "With spin–orbit coupling a gap in r²SCAN is usually too narrow, so it needn't be nearer the real one than the gap without.", "r²SCAN can choose the wrong magnetic order, or give one to a crystal that really has none."], "caution": "Some of these results are doubtful; see the notes after them.", "structure": {"cell": {"a": 6.719, "b": 6.72, "c": 6.791, "alpha": 60.52, "beta": 60.4, "gamma": 89.99}, "sites": [["Cs", "2i", 0.2483, 0.7483, 0.5001], ["K", "1a", 0, 0, 0], ["Cm", "1e", 0.5, 0.5, 0], ["F", "2i", 0.2144, 0.3219, 0.9979], ["F", "2i", 0.2596, 0.2736, 0.4671], ["F", "2i", 0.326, 0.7917, 0.9898]], "relaxed_in": "r²SCAN", "starting_structure": "a guess, made by putting other elements into another crystal's structure, with its cell estimated from like compounds, by learned potentials and a fit to DFT's volumes"}, "values": {"curie_temperature_K": null}, "ground_state": {"method": "r²SCAN", "program": "dft", "energy_above_hull_meV_per_atom": 9, "magnetic_order": "ferromagnetic", "kind_of_order_is_decided_in_this_method": false}, "notes_on_the_results": {"notes": ["The fit is too poor for any of the figures below to be given as a value. Such a misfit comes from couplings of more than two spins, from orbitals that are filled differently in different orders, or from longer couplings than could be fitted.", "They are fitted to E = −Σ J e·e over pairs of unit vectors, so a positive J favours parallel spins. There are 6 couplings, out to 6.8 Å, which take in those of longer bonds. Of the couplings, 2 are too small to tell from none, and taken as none. The fit misses the energies by 0.00 meV per spin, where those energies span 0.02 meV per spin. The spins are Cm 7.0 μB, by the orders' net moments. Spin–orbit coupling is left out, and the functional describes the f moments of Cm badly, so what follows may be far from the truth.", "No coupling reaches 0.01 meV, so its spins are as good as free, and there are no values.", "The remaining notes are on the crystal's structure and ground state.", "The magnetic order is undecided, since the lowest states are too close to rank with confidence.", "The gap depends on the order: in r²SCAN and on the same k-points, another state, with opposed spins and no net moment, has a gap that is 0.07 eV wider."]}, "run_times": {"this_property": ["r²SCAN single point, 18 runs (spin-polarised): from 11 s (20 atoms, 24 k-points) to 54 s (40 atoms, 12 k-points) on 16 vCPUs (Intel Xeon), summing to 7.5 min."]}}